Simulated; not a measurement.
{"series": "Adsorption of HCl on GaN(0001)", "what_changes": "how the surface is ended", "about": "These values are gathered from the members' own records, and the series may have further members that aren't given here. A pair of members is compared in the methods that have both. The methods disagree on it if two put it in opposite orders, each by more than any stated margin, and it's otherwise too close to tell if one is within that margin. Signs are counted likewise. A percentage is null where the mean size is within the margin. Agreement between methods doesn't show that they're right.", "quantities": [{"quantity": "adsorption energy, in eV", "methods_and_checks": ["Plane-wave PAW DFT, with one adsorbate in a periodic slab's cell. A learned potential proposed the poses, r²SCAN+rVV10 relaxed the best, and the other functionals took its lowest structure, which they relaxed again on metals and left as it was elsewhere, so another form may be lower in them. Each value is for the lowest structure found in which the adsorbate stays whole, counted from the clean slab and the free adsorbate, and is negative for binding. A member that reacted in every start, or in effect in its lowest structure, is missing. Reactions weren't searched for and no barrier was calculated, so a member with no remark on a lower product may be only metastable too. Members can also differ in their cell, as each one's coverage shows, and unlike surfaces in their slab's thickness and in how fully they're ended."], "members": [{"member": "GaN(0001), with three Cl for every four top Ga atoms", "note": "1.0 per nm²; hydrogen-bonded; its class is unchecked against measurements", "r²SCAN+rVV10": -0.2, "rev-vdW-DF2": -0.17, "RPBE-D3": -0.18, "HSE06-D3": -0.22, "ωB97M-V": -0.19}, {"member": "GaN(0001), with three F for every four top Ga atoms", "note": "1.0 per nm²; hydrogen-bonded; the search also met a lower product of a reaction, at -1.53 eV in r²SCAN+rVV10; its class is unchecked against measurements", "r²SCAN+rVV10": -0.2, "rev-vdW-DF2": -0.16, "RPBE-D3": -0.17, "HSE06-D3": -0.21, "ωB97M-V": -0.17}, {"member": "GaN(0001), with H on three in four of the top Ga atoms", "note": "1.0 per nm²; no bond to the surface; the search also met a lower product of a reaction, at -1.46 eV in r²SCAN+rVV10; its class is unchecked against measurements", "r²SCAN+rVV10": -0.13, "rev-vdW-DF2": -0.13, "RPBE-D3": -0.15, "HSE06-D3": -0.18, "ωB97M-V": -0.12}, {"member": "GaN(0001), with NH₂ on three in four of the top Ga atoms and NH₃ on the rest", "note": "1.0 per nm²; no bond to the surface; the search also met a lower product of a reaction, at -1.18 eV in r²SCAN+rVV10; its class is unchecked against measurements", "r²SCAN+rVV10": -0.16, "rev-vdW-DF2": -0.13, "RPBE-D3": -0.14, "HSE06-D3": -0.16, "ωB97M-V": -0.16}, {"member": "GaN(0001), with OH on three in four of the top Ga atoms and H₂O on the rest", "note": "1.0 per nm²; hydrogen-bonded; counted from a metastable form of the clean slab; the search also met a lower product of a reaction, at -0.98 eV in r²SCAN+rVV10; its class is unchecked against measurements", "r²SCAN+rVV10": -0.47, "rev-vdW-DF2": -0.42, "RPBE-D3": -0.37, "HSE06-D3": -0.47, "ωB97M-V": -0.32}], "agreement": {"margin": 0.05, "all methods": {"on_each_member's_sign": {"agree": 5, "disagree": 0}, "on_each_pair's_order": {"agree": 4, "disagree": 0, "too_close_to_tell": 6}}, "rev-vdW-DF2 against r²SCAN+rVV10": {"on_each_member's_sign": {"agree": 5, "disagree": 0}, "on_each_pair's_order": {"agree": 4, "disagree": 0, "too_close_to_tell": 6}, "mean_difference": 0.03, "mean_absolute_difference_as_percent_of_the_mean_size": 12.9, "mean_absolute_difference_in_changes_between_members_as_percent_of_their_mean_size": 15.3}, "RPBE-D3 against r²SCAN+rVV10": {"on_each_member's_sign": {"agree": 5, "disagree": 0}, "on_each_pair's_order": {"agree": 4, "disagree": 0, "too_close_to_tell": 6}, "mean_difference": 0.03, "mean_absolute_difference_as_percent_of_the_mean_size": 16.4, "mean_absolute_difference_in_changes_between_members_as_percent_of_their_mean_size": 34.7}, "HSE06-D3 against r²SCAN+rVV10": {"on_each_member's_sign": {"agree": 5, "disagree": 0}, "on_each_pair's_order": {"agree": 4, "disagree": 0, "too_close_to_tell": 6}, "mean_difference": -0.016, "mean_absolute_difference_as_percent_of_the_mean_size": 6.9, "mean_absolute_difference_in_changes_between_members_as_percent_of_their_mean_size": 16.7}, "ωB97M-V against r²SCAN+rVV10": {"on_each_member's_sign": {"agree": 5, "disagree": 0}, "on_each_pair's_order": {"agree": 5, "disagree": 0, "too_close_to_tell": 5}, "mean_difference": 0.04, "mean_absolute_difference_as_percent_of_the_mean_size": 17.2, "mean_absolute_difference_in_changes_between_members_as_percent_of_their_mean_size": 44.4}}}]}